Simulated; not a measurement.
{"material": "Cmce P(010) on P4₂/m PdS(110)", "family": "junctions of semiconductors and insulators", "design": {"substrate": "PdS", "film": "P", "fit": 1}, "method": "One abrupt interface between two stoichiometric slabs in vacuum, at 0 K, with the film strained to the substrate. Each crystal was relaxed beforehand in r²SCAN+rVV10 in VASP. The learned potential PET-MAD ranked its faces and endings, and with D3 chose the arrangement, and but for a ferromagnet set the film's thinning and inner displacements and each slab's far face, which DFT holds as they are. r²SCAN+rVV10 in our DFT code (PAW, 480 eV, dipole correction) relaxed up to 6 Å on each side of the interface, and the same atoms of each slab alone, for up to three pairs of endings. The values are those of the pair with the highest work of separation less what its two cuts cost in the potential. Band edges are those of the unstrained bulk crystals in HSE06, plus any spin–orbit shift from r²SCAN in VASP, lined up by the atoms' potentials in each slab's middle, and followed to the interface along any field there.", "check_against_measurements": {"summary": "The valence offsets were compared with published measurements on 103 pairs, whatever face was measured, and the conduction offsets on 40, many of them derived from measured gaps. They were 0.91 and 0.93 eV off (root mean square). Half of the valence offsets were within 0.38 eV, but 19 missed by over 1 eV, and the worst by 3.9 eV. Sorted afterwards, those with a face that is said to be made neutral by a partly filled plane, or with a warning of a field, did no better than predicting no change, and those with a gap of over 6 eV were about 1.2 eV off. The work and the dipole are unchecked. About a fifth of the library was added after this comparison: most of its magnets, ordered alloys and semimetals, every crystal of over 24 atoms, and those with Pr, Nd or a noble gas.", "properties": {"valence offset": {"bar": "missed, with a mean error in a change of 0.92 eV, against a bar of 0.35 and 1.76 for predicting no change", "least_change_taken_as_resolved": "0.95 eV"}, "conduction offset": {"bar": "missed, with a mean error in a change of 0.70 eV, against a bar of 0.35 and 1.42 for predicting no change", "least_change_taken_as_resolved": "0.95 eV"}}}, "known_limit": "An outer plane is only partly filled on PdS(110) (which keeps PdS₂ of a plane of Pd₂S₄). Such a face's bare levels may be far from a real surface's, and so may the line-up where the crystals hardly bond. The comparison with measurements didn't count these among its partly filled polar planes. Our DFT code often warns that a k-mesh, which is shifted off Γ, lacks the crystal's symmetry. For 107 bulk crystals with that warning, the HSE06 gaps were within 0.1 eV of VASP's. Its effect on the slabs is untested.", "warnings": ["Nothing tests whether the two crystals would react, or whether this interface could be grown. Other faces, endings or oxygen contents can give very different values."], "caution": "Some of these results are doubtful; see the notes after them.", "substrate": {"formula": "PdS", "space_group": "P4_2/m", "lattice_lengths_A": [6.448, 6.448, 6.615], "face": "(110)", "cells_in_the_ending": 1, "outer_planes_before_relaxing": "PdS₂, Pd₂ at 1.2 Å, S₂ at 1.8 Å, Pd₂ at 2.3 Å", "hse06_gap_eV": 0.88, "spin_orbit_coupling_included": true, "bare_ionisation_energy_eV": 6.85, "bare_electron_affinity_eV": 5.97}, "film": {"formula": "P", "space_group": "Cmce", "lattice_lengths_A": [3.287, 10.659, 4.484], "face": "(010)", "cells_in_the_ending": 1, "outer_planes_before_relaxing": "P₂, P₂ at 2.1 Å", "hse06_gap_eV": 0.39, "spin_orbit_coupling_included": false, "bare_ionisation_energy_eV": 4.71, "bare_electron_affinity_eV": 4.32}, "fit": "4 cells of P(010) on 1 of PdS(110), with [100] along [001], in 60.3 Å² and 160 atoms; the film is strained by +1.7% and +0.6% in the plane and −0.1% along its normal", "values": {"valence_offset_eV": 0.57, "conduction_offset_eV": 0.08, "work_of_separation_J_per_m2": 0.35, "shortest_distance_across_A": 2.06, "interface_dipole_eV": -1.57, "alignment": "between types I and II, as the two conduction edges are nearly level"}, "standard_errors": {"valence_offset_eV": 0.2, "conduction_offset_eV": 0.2}, "definitions": {"valence_offset_eV": "The film's valence edge less the substrate's.", "conduction_offset_eV": "The film's conduction edge less the substrate's.", "work_of_separation_J_per_m2": "The energy to part the interface into two relaxed slabs, with the film still strained.", "shortest_distance_across_A": "The shortest distance between an atom of the substrate and one of the film.", "interface_dipole_eV": "How far joining raises the film's levels against the substrate's, from where a common vacuum level puts them.", "standard_errors": "Rough allowances for tied endings, a field in a slab or charge in r²SCAN's bands. They aren't statistical, and leave out the method's own error."}, "search": ["the learned potential PET-MAD, with D3's dispersion, relaxed 32 placings, and has a work of separation of 0.58 J/m² for this one", "PdS ends, before relaxing and in one cell of its face, in PdS₂, Pd₂ at 1.2 Å, S₂ at 1.8 Å, Pd₂ at 2.3 Å", "P ends, before relaxing and in one cell of its face, in P₂, P₂ at 2.1 Å"], "other_endings": [], "bonding": "shortest distance across 2.06 Å (P–S, the film's atom first); contacts within 1.17 times their covalent radii and 0.7 Å of both atoms' shortest: P–S 3.3 per nm² at 2.06 Å, P–Pd 6.6 per nm² at 2.23–2.71 Å", "structure": {"cell_A": [[6.615, 0.0, 0.0], [0.0, 9.119, 0.0], [0.0, 0.0, 61.44]], "symbols": "Pd S S Pd Pd S S Pd Pd S S Pd Pd S S Pd Pd S S Pd Pd S S Pd Pd S S Pd Pd S S Pd Pd S S Pd Pd S S Pd Pd S S Pd Pd S S Pd Pd S S Pd Pd S S Pd Pd S S Pd Pd S S Pd Pd S S Pd Pd S S Pd Pd S S Pd Pd S S Pd P P P P P P P P P P P P P P P P P P P P P P P P P P P P P P P P P P P P P P P P P P P P P P P P P P P P P P P P P P P P P P P P P P P P P P P P P P P P P P P P", "substrate_atoms": 80, "positions_from_the_learned_potential_A": [[6.62, 6.39, 7.95], [5.04, 5.09, 6.93], [1.57, 5.09, 6.93], [6.61, 3.59, 7.97], [3.31, 5.82, 8.3], [1.78, 2.26, 8.56], [4.83, 2.26, 8.56], [5.06, 0.11, 9.28], [1.55, 0.11, 9.28], [4.91, 6.94, 9.66], [1.7, 6.94, 9.66], [3.31, 3.32, 10.02], [6.61, 5.56, 10.55], [1.55, 4.03, 11.43], [5.07, 4.03, 11.43], [6.61, 2.31, 11.44], [3.31, 6.83, 11.44], [5.11, 0.57, 11.51], [1.5, 0.57, 11.51], [0.0, 8.16, 12.48], [3.31, 1.25, 12.77], [1.79, 6.84, 13.21], [4.82, 6.84, 13.21], [4.96, 4.56, 13.73], [1.65, 4.56, 13.73], [4.82, 2.27, 14.25], [1.79, 2.27, 14.25], [3.31, 7.87, 14.69], [0.0, 0.96, 14.98], [1.52, 8.6, 16.0], [5.1, 8.6, 16.0], [0.0, 6.84, 16.01], [3.31, 2.28, 16.01], [5.1, 5.08, 16.01], [1.52, 5.08, 16.01], [0.0, 3.6, 17.04], [3.31, 5.81, 17.32], [1.79, 2.28, 17.77], [4.82, 2.28, 17.77], [4.96, 0.0, 18.29], [1.65, 0.0, 18.29], [4.82, 6.83, 18.81], [1.79, 6.83, 18.81], [3.31, 3.31, 19.25], [0.0, 5.52, 19.54], [1.52, 4.04, 20.56], [5.1, 4.04, 20.56], [0.0, 2.28, 20.57], [3.31, 6.84, 20.57], [5.1, 0.52, 20.57], [1.52, 0.52, 20.57], [0.0, 8.16, 21.6], [3.31, 1.25, 21.88], [1.79, 6.84, 22.33], [4.82, 6.84, 22.33], [4.96, 4.56, 22.85], [1.65, 4.56, 22.85], [4.82, 2.27, 23.37], [1.79, 2.27, 23.37], [3.31, 7.87, 23.81], [0.0, 0.95, 24.06], [1.5, 8.57, 25.07], [5.11, 8.57, 25.07], [6.61, 6.82, 25.14], [3.31, 2.27, 25.12], [5.08, 5.07, 25.15], [1.53, 5.08, 25.15], [6.61, 3.59, 26.16], [3.3, 5.81, 26.5], [1.75, 2.21, 26.85], [4.86, 2.21, 26.86], [4.95, 9.08, 27.34], [1.65, 9.07, 27.34], [4.82, 6.89, 27.95], [1.78, 6.89, 27.95], [3.3, 3.19, 28.3], [6.61, 5.52, 28.61], [1.49, 3.88, 29.5], [5.09, 3.9, 29.51], [3.3, 7.8, 29.64], [3.27, 2.3, 54.51], [1.61, 3.75, 54.5], [3.27, 1.48, 52.44], [1.62, 0.02, 52.43], [1.62, 2.26, 49.21], [3.28, 3.73, 49.2], [1.62, 1.45, 47.11], [3.28, 9.1, 47.1], [3.28, 2.26, 43.88], [1.62, 3.73, 43.87], [3.28, 1.45, 41.78], [1.62, 9.1, 41.77], [1.62, 2.26, 38.55], [3.28, 3.73, 38.55], [1.62, 1.45, 36.46], [3.28, 9.1, 36.45], [3.28, 2.17, 33.2], [1.59, 3.58, 33.23], [3.28, 1.43, 31.08], [1.7, 9.0, 31.1], [3.27, 6.86, 54.51], [1.61, 8.31, 54.5], [3.27, 6.04, 52.44], [1.62, 4.58, 52.43], [1.62, 6.82, 49.21], [3.28, 8.29, 49.2], [1.62, 6.01, 47.11], [3.28, 4.54, 47.1], [3.28, 6.82, 43.88], [1.62, 8.29, 43.87], [3.28, 6.01, 41.78], [1.62, 4.54, 41.77], [1.62, 6.82, 38.55], [3.28, 8.29, 38.55], [1.62, 6.01, 36.46], [3.28, 4.54, 36.45], [3.28, 6.93, 33.43], [1.63, 8.39, 33.29], [3.28, 6.2, 31.33], [1.64, 4.77, 31.34], [6.57, 2.3, 54.51], [4.92, 3.75, 54.5], [6.58, 1.48, 52.44], [4.92, 0.02, 52.43], [4.93, 2.26, 49.21], [6.58, 3.73, 49.2], [4.93, 1.45, 47.11], [6.58, 9.1, 47.1], [6.58, 2.26, 43.88], [4.93, 3.73, 43.87], [6.58, 1.45, 41.78], [4.93, 9.1, 41.77], [4.93, 2.26, 38.55], [6.58, 3.73, 38.55], [4.93, 1.45, 36.46], [6.58, 9.1, 36.45], [6.59, 2.12, 32.92], [4.97, 3.58, 33.23], [6.59, 1.25, 30.77], [4.86, 9.0, 31.11], [6.57, 6.86, 54.51], [4.92, 8.31, 54.5], [6.58, 6.04, 52.44], [4.92, 4.58, 52.43], [4.93, 6.82, 49.21], [6.58, 8.29, 49.2], [4.93, 6.01, 47.11], [6.58, 4.54, 47.1], [6.58, 6.82, 43.88], [4.93, 8.29, 43.87], [6.58, 6.01, 41.78], [4.93, 4.54, 41.77], [4.93, 6.82, 38.55], [6.58, 8.29, 38.55], [4.93, 6.01, 36.46], [6.58, 4.54, 36.45], [6.59, 6.91, 33.39], [4.94, 8.38, 33.29], [6.59, 6.26, 31.22], [4.92, 4.78, 31.35]], "relaxed_positions_A": [[6.62, 6.39, 7.95], [5.04, 5.09, 6.93], [1.57, 5.09, 6.93], [6.61, 3.59, 7.97], [3.31, 5.82, 8.3], [1.78, 2.26, 8.56], [4.83, 2.26, 8.56], [5.06, 0.11, 9.28], [1.55, 0.11, 9.28], [4.91, 6.94, 9.66], [1.7, 6.94, 9.66], [3.31, 3.32, 10.02], [6.61, 5.56, 10.55], [1.55, 4.03, 11.43], [5.07, 4.03, 11.43], [6.61, 2.31, 11.44], [3.31, 6.83, 11.44], [5.11, 0.57, 11.51], [1.5, 0.57, 11.51], [0.0, 8.16, 12.48], [3.31, 1.25, 12.77], [1.79, 6.84, 13.21], [4.82, 6.84, 13.21], [4.96, 4.56, 13.73], [1.65, 4.56, 13.73], [4.82, 2.27, 14.25], [1.79, 2.27, 14.25], [3.31, 7.87, 14.69], [0.0, 0.96, 14.98], [1.52, 8.6, 16.0], [5.1, 8.6, 16.0], [0.0, 6.84, 16.01], [3.31, 2.28, 16.01], [5.1, 5.08, 16.01], [1.52, 5.08, 16.01], [0.0, 3.6, 17.04], [3.31, 5.81, 17.32], [1.79, 2.28, 17.77], [4.82, 2.28, 17.77], [4.96, 0.0, 18.29], [1.65, 0.0, 18.29], [4.82, 6.83, 18.81], [1.79, 6.83, 18.81], [3.31, 3.31, 19.25], [0.0, 5.52, 19.54], [1.52, 4.04, 20.56], [5.1, 4.04, 20.56], [0.0, 2.28, 20.57], [3.31, 6.84, 20.57], [5.1, 0.52, 20.57], [1.52, 0.52, 20.57], [0.0, 8.16, 21.6], [3.31, 1.25, 21.88], [1.79, 6.84, 22.33], [4.82, 6.84, 22.33], [4.96, 4.56, 22.85], [1.65, 4.56, 22.85], [4.82, 2.27, 23.37], [1.79, 2.27, 23.37], [3.31, 7.87, 23.81], [-0.0, 0.94, 24.07], [1.5, 8.57, 25.08], [5.11, 8.57, 25.08], [6.61, 6.81, 25.15], [3.31, 2.25, 25.13], [5.08, 5.06, 25.15], [1.53, 5.06, 25.15], [6.61, 3.58, 26.16], [3.3, 5.79, 26.5], [1.74, 2.19, 26.88], [4.87, 2.2, 26.88], [4.95, 9.04, 27.33], [1.66, 9.04, 27.33], [4.83, 6.85, 27.94], [1.78, 6.85, 27.94], [3.3, 3.2, 28.29], [6.61, 5.5, 28.61], [1.5, 3.88, 29.53], [5.1, 3.89, 29.52], [3.31, 7.73, 29.71], [3.27, 2.26, 54.59], [1.62, 3.72, 54.58], [3.28, 1.44, 52.52], [1.62, -0.02, 52.51], [1.63, 2.23, 49.29], [3.28, 3.69, 49.28], [1.63, 1.41, 47.19], [3.28, 9.06, 47.18], [3.28, 2.23, 43.96], [1.63, 3.69, 43.95], [3.28, 1.41, 41.86], [1.63, 9.06, 41.85], [1.63, 2.23, 38.63], [3.28, 3.69, 38.62], [1.63, 1.41, 36.53], [3.28, 9.06, 36.53], [3.28, 2.23, 33.3], [1.6, 3.67, 33.34], [3.28, 1.52, 31.17], [1.71, 9.07, 31.09], [3.27, 6.82, 54.59], [1.62, 8.27, 54.58], [3.28, 6.0, 52.52], [1.62, 4.54, 52.51], [1.63, 6.78, 49.29], [3.28, 8.25, 49.28], [1.63, 5.97, 47.19], [3.28, 4.5, 47.18], [3.28, 6.78, 43.96], [1.63, 8.25, 43.95], [3.28, 5.97, 41.86], [1.63, 4.5, 41.85], [1.63, 6.78, 38.63], [3.28, 8.25, 38.62], [1.63, 5.97, 36.53], [3.28, 4.5, 36.53], [3.28, 6.95, 33.46], [1.64, 8.42, 33.27], [3.29, 6.22, 31.36], [1.64, 4.77, 31.38], [6.58, 2.26, 54.59], [4.93, 3.72, 54.58], [6.58, 1.44, 52.52], [4.93, -0.02, 52.51], [4.94, 2.23, 49.29], [6.59, 3.69, 49.28], [4.94, 1.41, 47.19], [6.59, 9.06, 47.18], [6.59, 2.23, 43.96], [4.94, 3.69, 43.95], [6.59, 1.41, 41.86], [4.94, 9.06, 41.85], [4.94, 2.23, 38.63], [6.59, 3.69, 38.62], [4.94, 1.41, 36.53], [6.59, 9.06, 36.53], [6.59, 2.17, 33.15], [4.96, 3.67, 33.34], [6.59, 1.37, 31.02], [4.85, 9.07, 31.09], [6.58, 6.82, 54.59], [4.93, 8.27, 54.58], [6.58, 6.0, 52.52], [4.93, 4.54, 52.51], [4.94, 6.78, 49.29], [6.59, 8.25, 49.28], [4.94, 5.97, 47.19], [6.59, 4.5, 47.18], [6.59, 6.78, 43.96], [4.94, 8.25, 43.95], [6.59, 5.97, 41.86], [4.94, 4.5, 41.85], [4.94, 6.78, 38.63], [6.59, 8.25, 38.62], [4.94, 5.97, 36.53], [6.59, 4.5, 36.53], [6.59, 6.95, 33.38], [4.93, 8.42, 33.27], [6.6, 6.29, 31.2], [4.93, 4.77, 31.38]], "largest_force_eV_per_A": 0.038}, "notes_on_the_results": {"warnings": ["r²SCAN all but closes P's gap, so its edges are less sure.", "In r²SCAN's narrower gaps the two crystals' bands overlap, so charge that passes between them may make the offsets too small."]}, "run_times": ["structure search with the learned potential PET-MAD and D3 (160 atoms): 404 s on 16 vCPUs (AMD EPYC).", "r²SCAN+rVV10 potentials and edges of a bulk crystal in our DFT code, 2 runs (4 to 16 atoms): 6 to 8 s each on 16 vCPUs (AMD EPYC, Intel Xeon).", "HSE06 band edges of a bulk crystal in our DFT code, 2 runs (4 to 16 atoms): 7 to 10 s each on 16 vCPUs (AMD EPYC).", "r²SCAN+rVV10 relaxation of a slab in our DFT code, 3 runs (80 to 160 atoms): 55 to 573 s each on 16 vCPUs (AMD EPYC).", "r²SCAN+rVV10 single point of a slab in our DFT code, 3 runs (80 to 160 atoms): 22 to 238 s each on 16 vCPUs (AMD EPYC)."]}